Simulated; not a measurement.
{"material": "P-4m2 CdZnTe₂(112) [zincblende (110)] on Cc Cu₂SiS₃(010)", "family": "junctions of semiconductors and insulators", "design": {"substrate": "Cu2SiS3", "film": "CdZnTe2", "fit": 1}, "method": "One abrupt interface between two stoichiometric slabs in vacuum, at 0 K, with the film strained to the substrate. Indices are on the axes of each space group's standard setting. Each crystal was relaxed beforehand in r²SCAN+rVV10 in VASP. The learned potential PET-MAD ranked its faces and endings, and with D3 chose the arrangement, and but for magnetic metals and some other magnets set the film's thinning and inner displacements and each slab's far face, which DFT holds as they are. r²SCAN+rVV10 in our DFT code (PAW, 480 eV, dipole correction) relaxed up to 6 Å on each side of the interface, and the same atoms of each slab alone, for up to three pairs of endings. The values are those of the pair with the highest work of separation less the cost of its two cuts, which is the potential's less what the bare slabs gain in DFT. Band edges are those of the unstrained bulk crystals in HSE06, plus any spin–orbit shift from r²SCAN in VASP, lined up by the atoms' potentials in each slab's middle, and followed to the interface along any field there.", "check_against_measurements": {"summary": "The valence offsets were compared with published measurements on 103 pairs, whatever face was measured, and the conduction offsets on 40, many of them derived from measured gaps. They were 0.91 and 0.93 eV off (root mean square). Half of the valence offsets were within 0.38 eV, but 19 missed by over 1 eV, and the worst by 3.9 eV. Sorted afterwards, those with a face that is said to be made neutral by a partly filled plane, or with a warning of a field, did no better than predicting no change, and those with a gap of over 6 eV were about 1.2 eV off. The work and the dipole are unchecked. About a fifth of the library was added after this comparison: most of its magnets, ordered alloys and semimetals, every crystal of over 24 atoms, and those with Pr, Nd or a noble gas.", "properties": {"valence offset": {"bar": "missed, with a mean error in a change of 0.92 eV, against a bar of 0.35 and 1.76 for predicting no change", "least_change_taken_as_resolved": "0.95 eV"}, "conduction offset": {"bar": "missed, with a mean error in a change of 0.70 eV, against a bar of 0.35 and 1.42 for predicting no change", "least_change_taken_as_resolved": "0.95 eV"}}}, "known_limit": "Our DFT code often warns that a k-mesh, which is shifted off Γ, lacks the crystal's symmetry. For 107 bulk crystals with that warning, the HSE06 gaps were within 0.1 eV of VASP's. Its effect on the slabs is untested.", "warnings": ["CdZnTe₂ is a small ordered cell, which stands for a crystal whose mixed atoms are usually disordered. Its gap and band edges may differ from a random one's by a few tenths of an eV.", "Nothing tests how far the two crystals would react in time, or whether this interface could be grown. Other faces, endings or oxygen contents can give very different values."], "caution": "Some of these results are doubtful; see the notes after them.", "substrate": {"formula": "Cu2SiS3", "space_group": "Cc", "lattice_lengths_A": [6.284, 11.067, 6.266], "face": "(010)", "cells_in_the_ending": 1, "outer_planes_before_relaxing": "CuSiS₂, Cu₂S₂ at 1.9 Å", "on_the_relaxed_bare_face": "each element's outermost atom lies at a depth of 0.0 Å for S, 0.9 Å for Cu and 0.9 Å for Si", "hse06_gap_eV": 2.51, "r2scan_rvv10_gap_without_spin_orbit_coupling_eV": 1.66, "spin_orbit_coupling_included": true, "bare_ionisation_energy_eV": 6.07, "bare_electron_affinity_eV": 3.56}, "film": {"formula": "CdZnTe2", "space_group": "P-4m2", "lattice_lengths_A": [4.431, 4.431, 6.381], "face": "(112)", "cells_in_the_ending": 1, "outer_planes_before_relaxing": "CdZnTe₂, CdZnTe₂ at 2.3 Å", "on_the_relaxed_bare_face": "each element's outermost atom lies at a depth of 0.0 Å for Te, 0.8 Å for Cd and 0.9 Å for Zn", "note": "The lattice lengths are the unstrained crystal's, and the bare levels the strained film's.", "hse06_gap_eV": 1.53, "r2scan_rvv10_gap_without_spin_orbit_coupling_eV": 1.36, "spin_orbit_coupling_included": true, "bare_ionisation_energy_eV": 5.35, "bare_electron_affinity_eV": 3.82}, "fit": "2 cells of CdZnTe₂(112) on 3 of Cu₂SiS₃(010), with [1-10] along [001], in 112.1 Å² and 224 atoms; the film is strained by +1.0% and −0.9% in the plane and +0.0% along its normal", "values": {"valence_offset_eV": 0.45, "conduction_offset_eV": -0.53, "work_of_separation_J_per_m2": 0.28, "shortest_distance_across_A": 2.42, "interface_dipole_eV": -0.27, "alignment": "straddling (type I), with the lower conduction edge in CdZnTe₂ and the higher valence edge in CdZnTe₂"}, "standard_errors": {}, "definitions": {"valence_offset_eV": "The film's valence edge less the substrate's.", "conduction_offset_eV": "The film's conduction edge less the substrate's.", "work_of_separation_J_per_m2": "The energy to part the interface into two relaxed slabs, with the film still strained.", "shortest_distance_across_A": "The shortest distance between an atom of the substrate and one of the film.", "interface_dipole_eV": "How far joining raises the film's levels against the substrate's, from where a common vacuum level puts them."}, "search": ["the learned potential PET-MAD, with D3's dispersion, relaxed 32 placings, and has a work of separation of 0.32 J/m² for this one", "Cu₂SiS₃ ends, before relaxing and in one cell of its face, in CuSiS₂, Cu₂S₂ at 1.9 Å", "CdZnTe₂ ends, before relaxing and in one cell of its face, in CdZnTe₂, CdZnTe₂ at 2.3 Å", "CdZnTe₂'s indices are on its ordered cell's axes, and its (112) is the (110) face of its parent zincblende"], "other_endings": [], "bonding": "shortest distance across 2.42 Å (Zn–S, the film's atom first); contacts within 1.17 times their covalent radii and 0.7 Å of both atoms' shortest: Zn–S 1.8 per nm² at 2.42–2.44 Å, Te–Si 1.8 per nm² at 2.54–2.72 Å, Te–Cu 0.9 per nm² at 2.55 Å, Cd–Si 0.9 per nm² at 2.57 Å, Cd–S 0.9 per nm² at 2.67 Å, Cd–Cu 0.9 per nm² at 2.79 Å", "structure": {"cell_A": [[6.266, 0.0, 0.0], [0.339, 17.897, 0.0], [0.0, 0.0, 57.6]], "symbols": "S S Si Cu S Cu Cu S Cu Si S S S S Si Cu S Cu Cu S Cu Si S S S S Si Cu S Cu Cu S Cu Si S S S S Si Cu S Cu Cu S Cu Si S S S S Si Cu S Cu Cu S Cu Si S S S S Si Cu S Cu Cu S Cu Si S S S S Si Cu S Cu Cu S Cu Si S S S S Si Cu S Cu Cu S Cu Si S S S S Si Cu S Cu Cu S Cu Si S S S S Si Cu S Cu Cu S Cu Si S S S S Si Cu S Cu Cu S Cu Si S S S S Si Cu S Cu Cu S Cu Si S S Te Cd Zn Te Te Cd Zn Te Te Cd Zn Te Te Cd Zn Te Te Cd Zn Te Te Cd Zn Te Te Cd Zn Te Te Cd Zn Te Te Cd Zn Te Te Cd Zn Te Te Cd Zn Te Te Cd Zn Te Te Cd Zn Te Te Cd Zn Te Te Cd Zn Te Te Cd Zn Te Te Cd Zn Te Te Cd Zn Te Te Cd Zn Te Te Cd Zn Te", "substrate_atoms": 144, "positions_from_the_learned_potential_A": [[0.13, 2.33, 7.23], [2.09, 5.19, 7.36], [1.75, 3.28, 8.08], [5.87, 0.33, 8.11], [3.19, 2.32, 9.25], [5.48, 2.97, 9.21], [3.53, 17.89, 9.34], [5.29, 5.27, 9.51], [2.16, 2.99, 11.15], [0.1, 0.13, 11.2], [6.27, 2.23, 11.24], [2.29, 5.31, 11.31], [5.42, 5.3, 13.0], [3.13, 2.23, 13.09], [3.22, 0.14, 13.1], [5.28, 2.99, 13.13], [2.13, 5.27, 14.8], [6.25, 0.01, 14.87], [2.13, 3.0, 14.98], [6.25, 2.29, 15.05], [3.13, 0.01, 16.72], [5.36, 3.12, 16.76], [5.28, 5.22, 16.76], [3.28, 2.32, 16.85], [0.14, 2.32, 18.53], [2.14, 5.22, 18.63], [2.23, 3.12, 18.63], [0.0, 0.01, 18.66], [3.12, 2.29, 20.34], [5.27, 3.0, 20.4], [3.12, 0.01, 20.52], [5.26, 5.27, 20.58], [2.15, 2.99, 22.26], [0.09, 0.14, 22.29], [6.26, 2.23, 22.29], [2.29, 5.3, 22.39], [5.42, 5.29, 24.05], [3.1, 2.26, 24.15], [3.21, 0.17, 24.16], [5.26, 2.98, 24.2], [2.13, 5.25, 25.84], [0.04, 0.1, 26.01], [2.07, 2.94, 26.08], [6.16, 2.34, 26.15], [2.95, 0.36, 27.37], [5.04, 3.06, 27.81], [5.11, 5.21, 27.79], [3.04, 2.45, 28.05], [4.42, 8.29, 7.23], [6.38, 11.16, 7.36], [6.04, 9.25, 8.08], [3.9, 6.3, 8.11], [1.22, 8.29, 9.25], [3.5, 8.93, 9.21], [1.22, 5.96, 9.34], [3.32, 11.24, 9.51], [0.19, 8.96, 11.15], [4.39, 6.1, 11.2], [4.3, 8.19, 11.24], [0.32, 11.27, 11.31], [3.45, 11.27, 13.0], [1.16, 8.2, 13.09], [1.24, 6.11, 13.1], [3.3, 8.96, 13.13], [6.42, 11.24, 14.8], [4.28, 5.98, 14.87], [6.42, 8.96, 14.98], [4.28, 8.26, 15.05], [1.16, 5.97, 16.72], [3.39, 9.09, 16.76], [3.3, 11.18, 16.76], [1.3, 8.28, 16.85], [4.43, 8.28, 18.53], [6.43, 11.18, 18.63], [0.25, 9.09, 18.63], [4.29, 5.97, 18.66], [1.14, 8.26, 20.34], [3.29, 8.96, 20.4], [1.14, 5.98, 20.52], [3.29, 11.24, 20.58], [0.17, 8.96, 22.26], [4.38, 6.11, 22.29], [4.29, 8.2, 22.29], [0.31, 11.27, 22.39], [3.44, 11.28, 24.1], [1.18, 8.21, 24.17], [1.24, 6.12, 24.16], [3.34, 8.97, 24.23], [6.41, 11.21, 25.93], [4.26, 6.07, 25.86], [0.32, 8.88, 26.2], [4.39, 8.3, 26.13], [0.79, 6.26, 27.32], [3.45, 8.99, 27.89], [3.21, 11.07, 28.01], [1.44, 8.26, 28.14], [2.44, 14.26, 7.23], [4.41, 17.12, 7.36], [4.07, 15.21, 8.08], [1.92, 12.27, 8.11], [5.51, 14.25, 9.25], [1.53, 14.9, 9.21], [5.51, 11.92, 9.34], [1.34, 17.2, 9.51], [4.48, 14.92, 11.15], [2.41, 12.06, 11.2], [2.32, 14.16, 11.24], [4.61, 17.24, 11.31], [1.47, 17.23, 13.0], [5.45, 14.16, 13.09], [5.53, 12.07, 13.1], [1.33, 14.92, 13.13], [4.45, 17.21, 14.8], [2.3, 11.95, 14.87], [4.45, 14.93, 14.98], [2.3, 14.22, 15.05], [5.45, 11.94, 16.72], [1.41, 15.05, 16.76], [1.32, 17.15, 16.76], [5.59, 14.25, 16.85], [2.46, 14.25, 18.53], [4.46, 17.15, 18.63], [4.55, 15.05, 18.63], [2.32, 11.94, 18.66], [5.43, 14.22, 20.34], [1.31, 14.93, 20.4], [5.44, 11.95, 20.52], [1.31, 17.21, 20.58], [4.46, 14.92, 22.26], [2.4, 12.07, 22.29], [2.31, 14.16, 22.29], [4.6, 17.23, 22.39], [1.47, 17.24, 24.09], [5.53, 14.13, 24.06], [5.54, 12.03, 24.21], [1.39, 14.93, 24.22], [4.5, 17.24, 25.82], [2.33, 11.9, 26.08], [4.37, 14.99, 25.77], [2.32, 14.19, 26.11], [5.19, 12.14, 27.66], [1.27, 14.96, 27.81], [1.42, 17.16, 27.84], [5.49, 14.36, 27.55], [2.1, 5.56, 50.37], [3.36, 12.1, 49.56], [3.29, 7.69, 49.52], [1.96, 9.8, 50.21], [5.34, 7.75, 47.93], [0.64, 5.4, 47.97], [0.67, 9.89, 47.92], [5.43, 12.05, 47.73], [2.21, 9.94, 45.74], [3.73, 7.58, 45.63], [3.82, 12.06, 45.63], [2.12, 5.28, 45.54], [5.39, 12.14, 43.49], [0.64, 9.78, 43.4], [0.56, 5.31, 43.39], [5.3, 7.47, 43.3], [2.13, 5.38, 41.25], [3.82, 11.98, 41.16], [3.73, 7.51, 41.16], [2.2, 9.67, 41.07], [5.3, 7.58, 39.01], [0.56, 5.22, 38.92], [0.64, 9.71, 38.92], [5.38, 11.87, 38.83], [2.21, 9.78, 36.78], [3.73, 7.42, 36.69], [3.82, 11.9, 36.68], [2.12, 5.11, 36.59], [5.32, 11.99, 34.54], [0.55, 9.67, 34.53], [0.56, 5.09, 34.4], [5.3, 7.29, 34.32], [2.08, 5.24, 32.13], [3.97, 11.8, 32.01], [3.52, 7.43, 32.39], [2.15, 9.62, 32.24], [4.76, 7.97, 30.06], [1.16, 14.36, 30.27], [0.66, 9.5, 30.08], [5.99, 11.89, 30.1], [2.27, 14.51, 50.37], [3.19, 3.15, 49.56], [3.46, 16.64, 49.52], [1.8, 0.85, 50.21], [5.51, 16.7, 47.93], [0.81, 14.35, 47.97], [0.5, 0.94, 47.92], [5.26, 3.1, 47.73], [2.04, 0.99, 45.74], [3.9, 16.53, 45.63], [3.65, 3.12, 45.63], [2.29, 14.23, 45.54], [5.22, 3.19, 43.49], [0.47, 0.83, 43.4], [0.73, 14.26, 43.39], [5.46, 16.42, 43.3], [2.3, 14.33, 41.25], [3.65, 3.03, 41.16], [3.9, 16.46, 41.16], [2.03, 0.72, 41.07], [5.47, 16.53, 39.01], [0.73, 14.17, 38.92], [0.47, 0.76, 38.92], [5.21, 2.92, 38.83], [2.04, 0.83, 36.78], [3.9, 16.37, 36.69], [3.65, 2.95, 36.68], [2.29, 14.06, 36.59], [5.11, 3.06, 34.41], [0.54, 0.82, 34.39], [0.69, 14.04, 34.52], [5.65, 16.32, 34.54], [2.49, 14.14, 32.62], [3.71, 2.78, 31.84], [4.02, 16.3, 32.54], [2.11, 0.47, 32.08], [5.12, 16.19, 30.25], [0.21, 5.62, 30.04], [0.74, 17.87, 30.03], [6.02, 2.62, 30.1]], "relaxed_positions_A": [[0.13, 2.33, 7.23], [2.09, 5.19, 7.36], [1.75, 3.28, 8.08], [5.87, 0.33, 8.11], [3.19, 2.32, 9.25], [5.48, 2.97, 9.21], [3.53, 17.89, 9.34], [5.29, 5.27, 9.51], [2.16, 2.99, 11.15], [0.1, 0.13, 11.2], [6.27, 2.23, 11.24], [2.29, 5.31, 11.31], [5.42, 5.3, 13.0], [3.13, 2.23, 13.09], [3.22, 0.14, 13.1], [5.28, 2.99, 13.13], [2.13, 5.27, 14.8], [6.25, 0.01, 14.87], [2.13, 3.0, 14.98], [6.25, 2.29, 15.05], [3.13, 0.01, 16.72], [5.36, 3.12, 16.76], [5.28, 5.22, 16.76], [3.28, 2.32, 16.85], [0.14, 2.32, 18.53], [2.14, 5.22, 18.63], [2.23, 3.12, 18.63], [0.0, 0.01, 18.66], [3.12, 2.29, 20.34], [5.27, 3.0, 20.4], [3.12, 0.01, 20.52], [5.26, 5.27, 20.58], [2.15, 2.99, 22.26], [0.09, 0.14, 22.29], [6.26, 2.23, 22.29], [2.29, 5.3, 22.39], [5.42, 5.3, 24.06], [3.09, 2.26, 24.16], [3.22, 0.17, 24.15], [5.25, 2.99, 24.2], [2.12, 5.26, 25.85], [0.03, 0.1, 26.02], [2.07, 2.96, 26.09], [6.17, 2.34, 26.15], [2.94, 0.32, 27.4], [5.03, 3.04, 27.8], [5.09, 5.19, 27.82], [3.03, 2.42, 28.05], [4.42, 8.29, 7.23], [6.38, 11.16, 7.36], [6.04, 9.25, 8.08], [3.9, 6.3, 8.11], [1.22, 8.29, 9.25], [3.5, 8.93, 9.21], [1.22, 5.96, 9.34], [3.32, 11.24, 9.51], [0.19, 8.96, 11.15], [4.39, 6.1, 11.2], [4.3, 8.19, 11.24], [0.32, 11.27, 11.31], [3.45, 11.27, 13.0], [1.16, 8.2, 13.09], [1.24, 6.11, 13.1], [3.3, 8.96, 13.13], [6.42, 11.24, 14.8], [4.28, 5.98, 14.87], [6.42, 8.96, 14.98], [4.28, 8.26, 15.05], [1.16, 5.97, 16.72], [3.39, 9.09, 16.76], [3.3, 11.18, 16.76], [1.3, 8.28, 16.85], [4.43, 8.28, 18.53], [6.43, 11.18, 18.63], [0.25, 9.09, 18.63], [4.29, 5.97, 18.66], [1.14, 8.26, 20.34], [3.29, 8.96, 20.4], [1.14, 5.98, 20.52], [3.29, 11.24, 20.58], [0.17, 8.96, 22.26], [4.38, 6.11, 22.29], [4.29, 8.2, 22.29], [0.31, 11.27, 22.39], [3.43, 11.28, 24.1], [1.16, 8.22, 24.18], [1.24, 6.12, 24.15], [3.32, 8.97, 24.21], [6.39, 11.2, 25.93], [4.26, 6.05, 25.91], [0.28, 8.87, 26.21], [4.36, 8.3, 26.12], [0.76, 6.24, 27.36], [3.42, 8.97, 27.88], [3.2, 11.06, 28.01], [1.4, 8.26, 28.13], [2.44, 14.26, 7.23], [4.41, 17.12, 7.36], [4.07, 15.21, 8.08], [1.92, 12.27, 8.11], [5.51, 14.25, 9.25], [1.53, 14.9, 9.21], [5.51, 11.92, 9.34], [1.34, 17.2, 9.51], [4.48, 14.92, 11.15], [2.41, 12.06, 11.2], [2.32, 14.16, 11.24], [4.61, 17.24, 11.31], [1.47, 17.23, 13.0], [5.45, 14.16, 13.09], [5.53, 12.07, 13.1], [1.33, 14.92, 13.13], [4.45, 17.21, 14.8], [2.3, 11.95, 14.87], [4.45, 14.93, 14.98], [2.3, 14.22, 15.05], [5.45, 11.94, 16.72], [1.41, 15.05, 16.76], [1.32, 17.15, 16.76], [5.59, 14.25, 16.85], [2.46, 14.25, 18.53], [4.46, 17.15, 18.63], [4.55, 15.05, 18.63], [2.32, 11.94, 18.66], [5.43, 14.22, 20.34], [1.31, 14.93, 20.4], [5.44, 11.95, 20.52], [1.31, 17.21, 20.58], [4.46, 14.92, 22.26], [2.4, 12.07, 22.29], [2.31, 14.16, 22.29], [4.6, 17.23, 22.39], [1.47, 17.24, 24.09], [5.52, 14.13, 24.06], [5.54, 12.03, 24.19], [1.38, 14.92, 24.23], [4.5, 17.23, 25.83], [2.28, 11.91, 26.1], [4.34, 14.98, 25.76], [2.3, 14.19, 26.14], [5.19, 12.11, 27.69], [1.21, 14.97, 27.82], [1.38, 17.17, 27.86], [5.46, 14.32, 27.54], [2.09, 5.57, 50.38], [3.35, 12.11, 49.58], [3.28, 7.7, 49.53], [1.96, 9.81, 50.22], [5.33, 7.75, 47.94], [0.63, 5.41, 47.98], [0.66, 9.89, 47.94], [5.42, 12.06, 47.75], [2.2, 9.95, 45.76], [3.72, 7.59, 45.65], [3.81, 12.07, 45.65], [2.11, 5.28, 45.55], [5.38, 12.14, 43.5], [0.63, 9.79, 43.41], [0.55, 5.32, 43.41], [5.29, 7.48, 43.32], [2.12, 5.39, 41.27], [3.81, 11.98, 41.18], [3.72, 7.52, 41.17], [2.19, 9.68, 41.08], [5.29, 7.59, 39.03], [0.55, 5.23, 38.94], [0.63, 9.71, 38.94], [5.37, 11.87, 38.84], [2.2, 9.78, 36.79], [3.72, 7.43, 36.7], [3.81, 11.91, 36.7], [2.11, 5.12, 36.61], [5.29, 11.99, 34.54], [0.54, 9.68, 34.55], [0.55, 5.1, 34.41], [5.3, 7.3, 34.34], [2.09, 5.24, 32.14], [3.93, 11.81, 32.01], [3.51, 7.45, 32.4], [2.12, 9.63, 32.24], [4.72, 7.94, 30.04], [1.0, 14.46, 30.33], [0.6, 9.47, 30.09], [5.98, 11.9, 30.12], [2.26, 14.52, 50.38], [3.18, 3.16, 49.58], [3.45, 16.65, 49.53], [1.79, 0.86, 50.22], [5.5, 16.7, 47.94], [0.8, 14.36, 47.98], [0.49, 0.95, 47.94], [5.25, 3.11, 47.75], [2.03, 1.0, 45.76], [3.89, 16.54, 45.65], [3.64, 3.12, 45.65], [2.28, 14.23, 45.55], [5.21, 3.2, 43.5], [0.46, 0.84, 43.41], [0.72, 14.27, 43.41], [5.46, 16.43, 43.32], [2.29, 14.34, 41.27], [3.64, 3.04, 41.18], [3.89, 16.47, 41.17], [2.02, 0.73, 41.08], [5.46, 16.54, 39.03], [0.72, 14.18, 38.94], [0.46, 0.77, 38.94], [5.2, 2.93, 38.84], [2.03, 0.84, 36.79], [3.89, 16.38, 36.7], [3.64, 2.96, 36.7], [2.28, 14.07, 36.61], [5.08, 3.08, 34.41], [0.52, 0.85, 34.42], [0.68, 14.03, 34.52], [5.66, 16.33, 34.57], [2.46, 14.17, 32.6], [3.72, 2.79, 31.83], [4.01, 16.31, 32.59], [2.1, 0.49, 32.13], [5.03, 16.28, 30.26], [0.25, 5.63, 30.04], [0.73, 17.89, 30.09], [6.02, 2.62, 30.1]], "largest_force_eV_per_A": 0.063}, "notes_on_the_results": {"warnings": ["The joined cell has next to no gap in r²SCAN, so the offsets depend on how the states there are filled."]}, "run_times": ["structure search with the learned potential PET-MAD and D3 (224 atoms): 297 s on 16 vCPUs (Intel Xeon).", "r²SCAN+rVV10 potentials and edges of a bulk crystal in our DFT code, 2 runs (4 to 12 atoms): 5 to 11 s each on 16 vCPUs (AMD EPYC).", "HSE06 band edges of a bulk crystal in our DFT code, 2 runs (4 to 12 atoms): 8 to 19 s each on 16 vCPUs (AMD EPYC).", "r²SCAN+rVV10 relaxation of a slab in our DFT code (224 atoms): 713 s on 60 vCPUs (AMD EPYC).", "r²SCAN+rVV10 single point of a slab in our DFT code (224 atoms): 354 s on 60 vCPUs (Intel Xeon).", "r²SCAN+rVV10 relaxation of a slab in our DFT code, 2 runs (80 to 144 atoms): 113 to 293 s each on 16 vCPUs (AMD EPYC).", "r²SCAN+rVV10 single point of a slab in our DFT code, 2 runs (80 to 144 atoms): 137 to 178 s each on 16 vCPUs (AMD EPYC)."]}